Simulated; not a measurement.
{"title": "Cl dissolved in Mo, between its sites and at its vacancies", "series": ["Cl in elemental metals, at vacancies", "Cl in elemental metals, between the sites", "Light impurities in Mo, at vacancies", "Light impurities in Mo, between the sites"], "method": "Plane-wave PAW DFT in VASP 6.6.1, in a neutral periodic cell of the ideal crystal, of fixed size, with no spin–orbit coupling. The supercells have no spin, though PBEsol tested the guest's main structures for a moment. The learned potentials PET-OMat-S 1.0 and PET-MAD-S 1.6 proposed structures and shaped the optimiser's steps, and give none of the values. r²SCAN relaxed them with quicker settings: a coarse 2×2×2 k-mesh, a smearing of 0.2 eV, a cutoff of 400 eV, and softer PAW datasets, some with fewer semicore shells. Those also gave the guest's force constants, by central differences with the host held still. Its final energies are single points at 500 eV, with the recommended or harder datasets, on a 5×5×5 mesh in the coarse mesh's density (Harris's energy), extrapolated from a smearing of 0.1 eV to none. For those each structure was given any symmetry that it had within 0.1 Å, and stretched to those datasets' lattice, which was relaxed at 800 eV. r²SCAN+rVV10, PBEsol and RPBE gave single points at those structures on the coarse mesh, stretched to each one's own lattice (for r²SCAN+rVV10 only to first order, by the pressure), and take r²SCAN's correction for the mesh and its force constants. Each relaxed its own gases and elements.", "search": "Each potential relaxed the guest from starts all over the crystal and within 2.8 Å of each vacancy, and shook the lowest forms. r²SCAN screened the unlike low ones by single points, and relaxed the likeliest. A lower form can be missed, and the guest meets no other defect or guest. Twenty random cases were searched again, harder and from another seed but with the same potentials. They gave no lower interstitial, and one trap that was 0.04 eV lower. ", "definitions": "A solution energy is that of putting one guest atom in the crystal, in the lowest form found, and is positive where that costs energy. It's static unless it has the zero-point energies, of the guest and the gas alone. At a vacancy the guest may take the empty site or lie beside it, and the removed atom joins the host. A binding energy is that gained when an interstitial guest meets a vacancy that is already there. A solubility is the guests per host atom in equilibrium with 1 bar of each named gas, for an ideal gas and guests that don't meet. Above about −2 it only says how far the guest's activity must fall for the solution to be dilute, and any compound that the guest forms with the host would cap it. Values at a temperature count the guest's own harmonic vibrations and its equivalent places, but not the host's vibrations, expansion, melting or changes of phase, which can be worth a decade or two. A relaxation volume is the defect's swelling of the crystal at a fixed shape: the rise in the cell's pressure times its volume, over the bulk modulus for an even scaling of the perfect crystal. A free crystal's can differ much where the crystal is anisotropic or its atoms shift under pressure, and a small one even in sign. The strain energy is roughly what the even swelling would release, and hasn't been taken off.", "known_errors": "We found no sound measurement for this sort of guest and host, so these values are unchecked. In tests, a still finer mesh moved solution and binding energies by up to 0.07 eV (6%) in eight cases, harder datasets at 600 eV by up to 0.04 eV (1%) in six, and a self-consistent density moved five solution energies by up to 0.03 eV (1%). Seventeen metals' vacancies were within 3% of a second program's. The fine mesh's own correction can be 0.6 eV (20 to 60%), so the other methods, which borrow it, aren't wholly independent. The cell's size wasn't tested. Relaxation volumes come from the coarse mesh, and were up to 12% off for five interstitials, and probably about 20% for copper's vacancy, though one doubtful test gave 50%.", "host": {"name": "Mo", "structure": "body-centred cubic", "space_group": "Im-3m (229)", "r²SCAN lattice constants, Å": [3.156, 3.156, 3.156], "r²SCAN bulk modulus, under a uniform stretch with no relaxation, GPa": 270, "supercell": "108 sites, about 13 Å or more from their images"}, "forms": {"as an interstitial": {"solution energy, eV": {"from Cl₂ gas": {"static": {"r²SCAN": 6.17, "r²SCAN+rVV10": 6.08, "PBEsol": 5.78, "RPBE": 6.27}, "with zero-point energies": {"r²SCAN": 6.23, "r²SCAN+rVV10": 6.14, "PBEsol": 5.84, "RPBE": 6.34}}, "from HCl, leaving H₂": {"static": {"r²SCAN": 7.15, "r²SCAN+rVV10": 7.05, "PBEsol": 6.72, "RPBE": 7.18}, "with zero-point energies": {"r²SCAN": 7.18, "r²SCAN+rVV10": 7.08, "PBEsol": 6.75, "RPBE": 7.22}}}, "agreement": "r²SCAN, r²SCAN+rVV10, PBEsol and RPBE put the static solution energy from Cl₂ gas from 5.78 to 6.27 eV, a spread of 8% of r²SCAN's value.", "log₁₀ of the solubility in this form": {"under Cl₂": {"100 °C": {"r²SCAN": -88.3, "r²SCAN+rVV10": -87.0, "PBEsol": -83.0, "RPBE": -89.7}, "400 °C": {"r²SCAN": -50.8, "r²SCAN+rVV10": -50.1, "PBEsol": -47.9, "RPBE": -51.6}, "800 °C": {"r²SCAN": -33.4, "r²SCAN+rVV10": -33.0, "PBEsol": -31.5, "RPBE": -33.9}}, "under HCl and H₂": {"100 °C": {"r²SCAN": -101.6, "r²SCAN+rVV10": -100.2, "PBEsol": -95.8, "RPBE": -102.1}, "400 °C": {"r²SCAN": -58.4, "r²SCAN+rVV10": -57.7, "PBEsol": -55.2, "RPBE": -58.7}, "800 °C": {"r²SCAN": -38.3, "r²SCAN+rVV10": -37.8, "PBEsol": -36.3, "RPBE": -38.5}}}, "r²SCAN's lowest form": {"form": "The guest lies 1.76 Å from the nearest site, which is one of Mo.", "guest's nearest atoms' distances, Å": {"Mo": [2.17, 2.17, 2.17, 2.17]}, "guest's Bader charge, e": -0.97, "guest's Bader volume, Å³": 12.8, "quanta of the guest's vibrations, meV": [38, 59, 59], "relaxation volume, Å³": 19.6, "strain energy of the fixed cell, eV": 0.19, "atoms around the guest (x y z from it, Å)": "Mo 0.00 -1.96 -0.94; Mo -1.96 0.00 0.94; Mo 0.00 1.96 -0.94; Mo 1.96 0.00 0.94; Mo 0.00 1.60 2.37; Mo 0.00 -1.60 2.37; Mo 1.60 0.00 -2.37; Mo -1.60 0.00 -2.37"}, "other low forms": [{"static energy over that form, eV": {"r²SCAN": 0.13, "r²SCAN+rVV10": 0.12, "PBEsol": 0.11, "RPBE": 0.17}, "in r²SCAN": {"form": "The guest lies 1.58 Å from the nearest site, which is one of Mo.", "guest's nearest atoms' distances, Å": {"Mo": [2.14, 2.14, 2.32, 2.32, 2.32, 2.32]}, "guest's Bader charge, e": -1.04, "guest's Bader volume, Å³": 12.5, "quanta of the guest's vibrations, meV": [35, 35, 68], "relaxation volume, Å³": 18.8, "strain energy of the fixed cell, eV": 0.18, "atoms around the guest (x y z from it, Å)": "Mo 0.00 0.00 -2.14; Mo 0.00 0.00 2.14; Mo 1.64 -1.64 0.00; Mo -1.64 1.64 0.00; Mo -1.64 -1.64 0.00; Mo 1.64 1.64 0.00; Mo 0.00 3.17 1.62; Mo 3.17 0.00 1.62"}}]}, "at a vacancy": {"lone vacancy's formation energy, eV": {"r²SCAN": 3.09, "r²SCAN+rVV10": 3.22, "PBEsol": 2.96, "RPBE": 2.77}, "solution energy, with the making of the vacancy, eV": {"from Cl₂ gas": {"static": {"r²SCAN": 3.18, "r²SCAN+rVV10": 3.02, "PBEsol": 2.64, "RPBE": 3.32}, "with zero-point energies": {"r²SCAN": 3.2, "r²SCAN+rVV10": 3.04, "PBEsol": 2.66, "RPBE": 3.34}}, "from HCl, leaving H₂": {"static": {"r²SCAN": 4.15, "r²SCAN+rVV10": 3.99, "PBEsol": 3.57, "RPBE": 4.23}, "with zero-point energies": {"r²SCAN": 4.14, "r²SCAN+rVV10": 3.98, "PBEsol": 3.56, "RPBE": 4.22}}}, "binding energy, eV": {"static": {"r²SCAN": 6.08, "r²SCAN+rVV10": 6.28, "PBEsol": 6.11, "RPBE": 5.72}, "with zero-point energies": {"r²SCAN": 6.12, "r²SCAN+rVV10": 6.32, "PBEsol": 6.15, "RPBE": 5.76}}, "agreement": "r²SCAN, r²SCAN+rVV10, PBEsol and RPBE put the static binding energy from 5.72 to 6.28 eV, a spread of 9% of r²SCAN's value.", "log₁₀ of the vacancies per host atom that would trap half of the guests": {"100 °C": {"r²SCAN": -83.2, "r²SCAN+rVV10": -85.8, "PBEsol": -83.5, "RPBE": -78.3}, "400 °C": {"r²SCAN": -46.5, "r²SCAN+rVV10": -47.9, "PBEsol": -46.6, "RPBE": -43.8}, "800 °C": {"r²SCAN": -29.4, "r²SCAN+rVV10": -30.3, "PBEsol": -29.5, "RPBE": -27.8}}, "log₁₀ of the solubility in this form, with vacancies in equilibrium": {"under Cl₂": {"100 °C": {"r²SCAN": -46.8, "r²SCAN+rVV10": -44.7, "PBEsol": -39.5, "RPBE": -48.8}, "400 °C": {"r²SCAN": -27.5, "r²SCAN+rVV10": -26.3, "PBEsol": -23.4, "RPBE": -28.6}, "800 °C": {"r²SCAN": -18.5, "r²SCAN+rVV10": -17.8, "PBEsol": -15.9, "RPBE": -19.2}}, "under HCl and H₂": {"100 °C": {"r²SCAN": -60.1, "r²SCAN+rVV10": -57.9, "PBEsol": -52.3, "RPBE": -61.2}, "400 °C": {"r²SCAN": -35.1, "r²SCAN+rVV10": -33.9, "PBEsol": -30.7, "RPBE": -35.7}, "800 °C": {"r²SCAN": -23.4, "r²SCAN+rVV10": -22.6, "PBEsol": -20.6, "RPBE": -23.8}}}, "in r²SCAN": {"form": "The guest is on a site of Mo, 0.54 Å from its centre.", "guest's nearest atoms' distances, Å": {"Mo": [2.47, 2.47, 2.47, 2.47, 2.71, 3.09, 3.09, 3.09, 3.09]}, "guest's Bader charge, e": -0.8, "guest's Bader volume, Å³": 15.1, "quanta of the guest's vibrations, meV": [23, 27, 27], "relaxation volume, Å³": 0.5, "strain energy of the fixed cell, eV": 0.0, "atoms around the guest (x y z from it, Å)": "Mo 1.59 -1.03 1.59; Mo -1.59 -1.03 -1.59; Mo -1.59 -1.03 1.59; Mo 1.59 -1.03 -1.59; Mo 0.00 -2.71 0.00; Mo -1.59 2.12 1.59; Mo 1.59 2.12 -1.59; Mo 1.59 2.12 1.59; Mo -1.59 2.12 -1.59; Mo 0.00 0.57 3.21; Mo -3.21 0.57 0.00; Mo 3.21 0.57 0.00; Mo 0.00 0.57 -3.21"}}}, "run_times": ["a perfect crystal, relaxed in r²SCAN in VASP, 3 runs (1 atoms): 62 to 124 s each on 32 vCPUs (AMD EPYC).", "a perfect crystal, relaxed in PBEsol in VASP, 2 runs (1 atoms): 40 to 48 s each on 32 vCPUs (AMD EPYC).", "a perfect crystal, relaxed in RPBE in VASP, 2 runs (1 atoms): 36 to 49 s each on 32 vCPUs (AMD EPYC).", "a perfect crystal, relaxed in r²SCAN+rVV10 in VASP, 2 runs (1 atoms): 50 to 160 s each on 32 vCPUs (AMD EPYC).", "a reference gas, relaxed in r²SCAN in VASP, with its vibrations, 3 runs (2 atoms): 197 to 272 s each on 16 vCPUs (AMD EPYC).", "a reference gas, relaxed in PBEsol in VASP, with its vibrations, 3 runs (2 atoms): 118 to 195 s each on 16 vCPUs (AMD EPYC).", "a reference gas, relaxed in RPBE in VASP, with its vibrations, 3 runs (2 atoms): 90 to 118 s each on 16 vCPUs (AMD EPYC).", "a reference gas, relaxed in r²SCAN+rVV10 in VASP, with its vibrations, 3 runs (2 atoms): 550 to 918 s each on 16 vCPUs (AMD EPYC).", "single points in r²SCAN and r²SCAN+rVV10 in VASP, with Bader charges by critic2, and r²SCAN's levels on the fine mesh, 7 runs (107 to 109 atoms): 3,768 to 9,730 s each on 32 vCPUs (AMD EPYC, Intel Xeon).", "a PBEsol single point in VASP, on the coarse mesh, 7 runs (107 to 109 atoms): 898 to 1,900 s each on 16 vCPUs (AMD EPYC, Intel Xeon).", "a RPBE single point in VASP, on the coarse mesh, 7 runs (107 to 109 atoms): 1,213 to 2,131 s each on 16 vCPUs (AMD EPYC, Intel Xeon).", "a search for forms and paths with the learned potential PET-OMat-S 1.0, which only proposes structures (109 atoms): 414 s on 8 vCPUs (AMD EPYC).", "a search for forms and paths with the learned potential PET-MAD-S 1.6, which only proposes structures (109 atoms): 1,293 s on 8 vCPUs (AMD EPYC).", "the choice of the next runs, with any further paths from the learned potential PET-OMat-S 1.0, 3 runs: 2 s each on 4 vCPUs (AMD EPYC).", "a r²SCAN single point in VASP, to screen a proposed structure, 8 runs (107 to 109 atoms): 1,168 to 1,998 s each on 16 vCPUs (AMD EPYC, Intel Xeon).", "a r²SCAN relaxation in VASP, with the guest's force constants, 4 runs (108 to 109 atoms): 5,094 to 13,002 s each on 32 vCPUs (AMD EPYC, Intel Xeon).", "a r²SCAN search for a saddle in VASP, with the guest's force constants and a descent to its ends, 2 runs (109 atoms): 5,417 to 10,996 s each on 32 vCPUs (AMD EPYC, Intel Xeon).", "PBEsol single points in VASP, with and without spin, 3 runs (108 to 109 atoms): 2,678 to 3,273 s each on 16 vCPUs (AMD EPYC).", "a search for single sites' forms with the learned potential PET-MAD-S 1.6, which only proposes structures (107 atoms): 190 s on 4 vCPUs (AMD EPYC).", "a search for single sites' forms with the learned potential PET-OMat-S 1.0, which only proposes structures (107 atoms): 145 s on 4 vCPUs (AMD EPYC).", "a r²SCAN relaxation in VASP (107 atoms): 2,595 s on 32 vCPUs (AMD EPYC).", "a search for the guest's forms at a vacancy with the learned potential PET-OMat-S 1.0, which only proposes structures (108 atoms): 219 s on 8 vCPUs (AMD EPYC).", "a search for the guest's forms at a vacancy with the learned potential PET-MAD-S 1.6, which only proposes structures (108 atoms): 396 s on 8 vCPUs (AMD EPYC)."]}